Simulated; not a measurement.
{"series": "Single impacts of Ar on bare Ge(100), with buckled dimers (p(2×2)), along the normal, aimed at a point 0.1 Å from the middle of the widest gap between the top atoms", "what_changes": "the impact's energy", "about": "These values are gathered from the members' own records, and the series may have further members that aren't given here. A pair of members is compared in the methods that have both. The methods disagree on it if two put it in opposite orders, each by more than any stated margin, and it's otherwise too close to tell if one is within that margin. Signs are counted likewise. A percentage is null where the mean size is within the margin. Agreement between methods doesn't show that they're right.", "quantities": [{"quantity": "the share of its energy that the projectile takes away, in %", "methods_and_checks": ["Each value is from one trajectory of a neutral atom into a slab at rest, by Born–Oppenheimer dynamics in VASP in the functional that is named. It hasn't been checked against measurements. The periodic cells are small, which can change what leaves and the damage. Such cells were tested against much larger ones with Ar, on a learned potential. Where either cell lost an atom off its top, both lost as many in about 70%. The counts of broken bonds differed by 28% of their mean. Bonds are judged by distance."], "members": [{"member": "15 eV", "note": "In r²SCAN: The Ar is reflected, and keeps 3.08 eV (20.5% of its energy). Nothing else leaves within 574 fs. No bond is left broken or new.", "r²SCAN": 20.5}, {"member": "25 eV", "note": "In r²SCAN: The Ar is reflected, and keeps 3.22 eV (12.9% of its energy). Nothing else leaves within 367 fs. Its own record lists a doubt.", "r²SCAN": 12.9}, {"member": "50 eV", "note": "In r²SCAN: The Ar is reflected, and keeps 5.42 eV (10.8% of its energy). Nothing else leaves within 657 fs. Its own record lists a doubt.", "r²SCAN": 10.8}]}, {"quantity": "the projectile's greatest depth beneath the host's highest atom, in Å", "methods_and_checks": ["Each value is from one trajectory of a neutral atom into a slab at rest, by Born–Oppenheimer dynamics in VASP in the functional that is named. It hasn't been checked against measurements."], "members": [{"member": "15 eV", "r²SCAN": 1.37}, {"member": "25 eV", "note": "Its own record lists a doubt.", "r²SCAN": 1.61}, {"member": "50 eV", "note": "Its own record lists a doubt.", "r²SCAN": 1.83}]}, {"quantity": "the greatest kinetic energy of any of the slab's atoms, in eV", "methods_and_checks": ["Each value is from one trajectory of a neutral atom into a slab at rest, by Born–Oppenheimer dynamics in VASP in the functional that is named. It hasn't been checked against measurements."], "members": [{"member": "15 eV", "r²SCAN": 4.37}, {"member": "25 eV", "note": "Its own record lists a doubt.", "r²SCAN": 12.53}, {"member": "50 eV", "note": "Its own record lists a doubt.", "r²SCAN": 34.71}]}, {"quantity": "the potential energy at the step with the greatest force on the projectile, in eV", "methods_and_checks": ["Single points in VASP on structures from one r²SCAN trajectory for each member, counted from the slab at rest and the projectile far away. All the methods share those structures, and what an impact leaves is partly chance, so their agreement doesn't make a jump between members a trend. No such energy has been checked against a measurement."], "members": [{"member": "15 eV", "r²SCAN": 10.8, "r²SCAN+rVV10": 10.59, "PBEsol": 9.94, "RPBE": 11.36}, {"member": "25 eV", "note": "Its own record lists a doubt.", "r²SCAN": 17.16, "r²SCAN+rVV10": 16.93, "PBEsol": 16.02, "RPBE": 17.68}, {"member": "50 eV", "note": "Its own record lists a doubt.", "r²SCAN": 33.23, "r²SCAN+rVV10": 33.01, "PBEsol": 31.71, "RPBE": 33.67}], "agreement": {"margin": 0.2, "all methods": {"on_each_member's_sign": {"agree": 3, "disagree": 0}, "on_each_pair's_order": {"agree": 3, "disagree": 0}}, "r²SCAN+rVV10 against r²SCAN": {"on_each_member's_sign": {"agree": 3, "disagree": 0}, "on_each_pair's_order": {"agree": 3, "disagree": 0}, "mean_difference": -0.22, "mean_absolute_difference_as_percent_of_the_mean_size": 1.1, "mean_absolute_difference_in_changes_between_members_as_percent_of_their_mean_size": 0.1}, "PBEsol against r²SCAN": {"on_each_member's_sign": {"agree": 3, "disagree": 0}, "on_each_pair's_order": {"agree": 3, "disagree": 0}, "mean_difference": -1.17, "mean_absolute_difference_as_percent_of_the_mean_size": 5.8, "mean_absolute_difference_in_changes_between_members_as_percent_of_their_mean_size": 2.9}, "RPBE against r²SCAN": {"on_each_member's_sign": {"agree": 3, "disagree": 0}, "on_each_pair's_order": {"agree": 3, "disagree": 0}, "mean_difference": 0.507, "mean_absolute_difference_as_percent_of_the_mean_size": 2.5, "mean_absolute_difference_in_changes_between_members_as_percent_of_their_mean_size": 0.5}}}]}